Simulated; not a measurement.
{"series": "Adsorption of C2H6 on the bare nonpolar faces of hexagonal semiconductors", "what_changes": "the compound", "about": "These values are gathered from the members' own records, and the series may have further members that aren't given here. A pair of members is compared in the methods that have both. The methods disagree on it if two put it in opposite orders, each by more than any stated margin, and it's otherwise too close to tell if one is within that margin. Signs are counted likewise. A percentage is null where the mean size is within the margin. Agreement between methods doesn't show that they're right.", "quantities": [{"quantity": "adsorption energy, in eV", "methods_and_checks": ["Plane-wave PAW DFT, with one adsorbate in a periodic slab's cell. A learned potential proposed the poses, r²SCAN+rVV10 relaxed the best, and the other functionals took its lowest structure, which they relaxed again on metals and left as it was elsewhere, so another form may be lower in them. Each value is for the lowest structure found in which the adsorbate stays whole, counted from the clean slab and the free adsorbate, and is negative for binding. A member that reacted in every start, or in effect in its lowest structure, is missing. Reactions weren't searched for and no barrier was calculated, so a member with no remark on a lower product may be only metastable too. Members can also differ in their cell, as each one's coverage shows, and unlike surfaces in their slab's thickness and in how fully they're ended."], "members": [{"member": "bare AlN(10-10)", "note": "1.1 per nm²; C partly bonded to the surface's Al at 2.55 Å; its class is unchecked against measurements", "r²SCAN+rVV10": -0.51, "rev-vdW-DF2": -0.41, "RPBE-D3": -0.42, "HSE06-D3": -0.59, "ωB97M-V": -0.54}, {"member": "bare GaN(10-10)", "note": "1.0 per nm²; no bond to the surface; its class is unchecked against measurements", "r²SCAN+rVV10": -0.42, "rev-vdW-DF2": -0.31, "RPBE-D3": -0.33, "HSE06-D3": -0.45, "ωB97M-V": -0.44}, {"member": "bare wurtzite ZnO(10-10)", "note": "0.7 per nm²; H partly bonded to the surface's Zn at 2.18 Å", "r²SCAN+rVV10": -0.47, "rev-vdW-DF2": -0.33, "RPBE-D3": -0.45, "HSE06-D3": -0.44, "ωB97M-V": -0.45}], "agreement": {"margin": 0.05, "all methods": {"on_each_member's_sign": {"agree": 3, "disagree": 0}, "on_each_pair's_order": {"agree": 1, "disagree": 0, "too_close_to_tell": 2}}, "rev-vdW-DF2 against r²SCAN+rVV10": {"on_each_member's_sign": {"agree": 3, "disagree": 0}, "on_each_pair's_order": {"agree": 1, "disagree": 0, "too_close_to_tell": 2}, "mean_difference": 0.117, "mean_absolute_difference_as_percent_of_the_mean_size": 25.0, "mean_absolute_difference_in_changes_between_members_as_percent_of_their_mean_size": 44.4}, "RPBE-D3 against r²SCAN+rVV10": {"on_each_member's_sign": {"agree": 3, "disagree": 0}, "on_each_pair's_order": {"agree": 1, "disagree": 0, "too_close_to_tell": 2}, "mean_difference": 0.0667, "mean_absolute_difference_as_percent_of_the_mean_size": 14.3, "mean_absolute_difference_in_changes_between_members_as_percent_of_their_mean_size": 77.8}, "HSE06-D3 against r²SCAN+rVV10": {"on_each_member's_sign": {"agree": 3, "disagree": 0}, "on_each_pair's_order": {"agree": 1, "disagree": 0, "too_close_to_tell": 2}, "mean_difference": -0.0267, "mean_absolute_difference_as_percent_of_the_mean_size": 10.0, "mean_absolute_difference_in_changes_between_members_as_percent_of_their_mean_size": 122.2}, "ωB97M-V against r²SCAN+rVV10": {"on_each_member's_sign": {"agree": 3, "disagree": 0}, "on_each_pair's_order": {"agree": 1, "disagree": 0, "too_close_to_tell": 2}, "mean_difference": -0.01, "mean_absolute_difference_as_percent_of_the_mean_size": 5.0, "mean_absolute_difference_in_changes_between_members_as_percent_of_their_mean_size": 55.6}}}]}